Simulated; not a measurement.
{"material": "perovskite BiAlO₃, stress-free", "wanted": "its energy against competing phases", "series": ["perovskite AAlO₃, stress-free: A changes", "perovskite BiMO₃, stress-free: M changes"], "method": "Plane-wave PAW DFT in VASP 6.6.1 (a patched build, r10), at 0 K and without spin, in a neutral periodic cell, Bi₄Al₄O₁₂. It has a cutoff of 600 eV, mostly the GW potentials, a correction for Pulay stress, and 16 k-points, moved a quarter of a step off Γ. The learned potential PET-MAD searched for distortions from 34 shaken starts, and PBEsol relaxed its lowest minimum. Each functional relaxed the atoms and the lattice itself, and went on downhill wherever a vibration at Γ was unstable, alone or with a strain, whose stiffness was taken from the learned potential. So only distortions with this cell's period were tried. Each other phase has its own search and relaxations, in a cell and on a k-mesh of its own. The ilmenite-type, 4H hexagonal and defect-pyrochlore cells had no test of their vibrations in DFT. HSE06's energies are for the r²SCAN+rVV10 structures, as PBEsol's on a fine k-mesh plus the hybrid's change from it on a coarse one.", "definitions": "A formula unit is that of the undoped host, BiAlO₃, with its share of any added or missing atoms. Energies have no zero-point or thermal part, and no surfaces. A cell's framework is the bonds of the cations on Al's sites, up to 1.3 times each one's mean length. The cell counts as its phase while it keeps most of the ideal framework's bonds, gains few others, and keeps roughly its shape, so it may be tilted, distorted, or rebuilt around a dopant. Coordinations are Hoppe's effective ones.", "known_errors": ["These energies have no check against measurements for such oxides.", "In four cases, finer k-meshes moved these energies by up to 1.5 meV per formula unit (6% of that difference), and HSE06's by up to 4 meV (1% of that one).", "The learned potential slightly favours polar forms. Of the first 135 cells that were searched again from another seed, two ended lower, by 1 and 4 meV per formula unit. "], "doubts": ["Some of these results are doubtful; see the notes after them."], "the 4H hexagonal phase's energy over the perovskite one's, in meV per formula unit": {"r²SCAN+rVV10": 206.0, "PBEsol": 245.1, "LDA": 327.5, "HSE06": 47.4, "methods_agree_on_the_sign": "yes"}, "the defect-pyrochlore phase's energy over the perovskite one's, in meV per formula unit": {"r²SCAN+rVV10": 550.4, "PBEsol": 540.1, "LDA": 647.7, "HSE06": 335.1, "methods_agree_on_the_sign": "yes"}, "each_phase_in_r²SCAN+rVV10": {"perovskite": {"space_group": "R3c", "a_b_c_A": [3.8, 3.8, 3.8], "volume_per_formula_unit_A3": 54.87, "mean_bond_A_and_coordination": {"Bi": [2.425, 6.7], "Al": [1.911, 5.9]}, "framework's_bonds": {"ideal": 24, "lost": 0, "new": 0}, "largest_shift_from_an_ideal_site_A": 0.46, "HSE06_gap_eV": 4.03}, "ilmenite-type": {"no_value": "In the search with the learned potential it turned into another structure from every start, so DFT didn't relax it."}, "4H hexagonal": {"space_group": "Cmc2_1", "a_b_c_A": [5.444, 5.444, 9.53], "volume_per_formula_unit_A3": 62.67, "mean_bond_A_and_coordination": {"Bi": [2.238, 4.1], "Al": [1.844, 5.0]}, "framework's_bonds": {"ideal": 24, "lost": 4, "new": 0}, "largest_shift_from_an_ideal_site_A": 1.02, "HSE06_gap_eV": 4.38}, "defect-pyrochlore": {"space_group": "Cc", "a_b_c_A": [11.624, 8.488, 10.614], "volume_per_formula_unit_A3": 65.42, "mean_bond_A_and_coordination": {"Bi": [2.165, 3.4], "Al": [1.863, 4.9]}, "framework's_bonds": {"ideal": 24, "lost": 4, "new": 0}, "largest_shift_from_an_ideal_site_A": 1.8, "HSE06_gap_eV": 3.56}}, "notes_on_the_results": {"doubts": ["The defect-pyrochlore cell is at the edge of what counts as that phase, since in r²SCAN+rVV10, PBEsol and the LDA its bonds or its shape have changed by more than the search itself allowed."]}, "run_times": ["a search with the learned potential PET-MAD, 4 runs (10 to 20 atoms): 39 to 142 s each on 16 vCPUs (AMD EPYC, Intel Xeon).", "PBEsol relaxation in VASP, 6 runs (20 atoms): 82 to 150 s each on 16 vCPUs (AMD EPYC, Intel Xeon).", "PBEsol forces on displaced atoms in VASP, 2 runs (20 atoms): 777 to 779 s each on 16 vCPUs (AMD EPYC).", "r²SCAN+rVV10 relaxation in VASP, 3 runs (20 atoms): 240 to 628 s each on 16 vCPUs (AMD EPYC, Intel Xeon).", "PBEsol permittivity and Born charges by perturbation theory in VASP, 2 runs (20 atoms): 567 to 573 s each on 16 vCPUs (AMD EPYC).", "r²SCAN+rVV10 forces on displaced atoms in VASP, 3 runs (20 atoms): 500 to 822 s each on 16 vCPUs (AMD EPYC).", "LDA relaxation in VASP, 3 runs (20 atoms): 86 to 109 s each on 16 vCPUs (AMD EPYC).", "LDA forces on displaced atoms in VASP, 2 runs (20 atoms): 110 to 726 s each on 16 vCPUs (AMD EPYC).", "r²SCAN+rVV10 relaxation under constant forces in VASP, 2 runs (20 atoms): 467 to 715 s each on 16 vCPUs (Intel Xeon).", "r²SCAN+rVV10 levels on a fine mesh in VASP (20 atoms): 226 s on 16 vCPUs (AMD EPYC).", "PBEsol relaxation under constant forces in VASP, 2 runs (20 atoms): 108 to 145 s each on 16 vCPUs (AMD EPYC, Intel Xeon).", "PBEsol levels on a fine mesh in VASP, 4 runs (20 atoms): 96 to 217 s each on 16 vCPUs (AMD EPYC).", "LDA permittivity and Born charges by perturbation theory in VASP (20 atoms): 560 s on 16 vCPUs (AMD EPYC).", "LDA relaxation under constant forces in VASP, 2 runs (20 atoms): 117 to 123 s each on 16 vCPUs (AMD EPYC).", "LDA levels on a fine mesh in VASP (20 atoms): 159 s on 16 vCPUs (AMD EPYC).", "HSE06 single point in VASP, 3 runs (20 atoms): 253 to 583 s each on 32 vCPUs (AMD EPYC, Intel Xeon).", "dielectric-dependent hybrid single point in VASP (20 atoms): 381 s on 32 vCPUs (AMD EPYC)."]}